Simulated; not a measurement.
{"formula": "CmRe2O8", "space_group": "Fm-3m", "property": "magnetic ordering temperature, exchange couplings and magnons", "method": {"name": "r²SCAN linear response, with a classical Monte Carlo", "program": "The DFT code and UppASD 6.0.2", "known_error": "Our tests had too few crystals with such spins to give its error, but a weak ferromagnet's temperature can be over ten times too high."}, "notes": ["These values belong to the calculated collinear order, which may well not be the real one, and another order would have others.", "The spins are turned slightly, with all the electrons free to relax, and the energy is mapped on E = −Σ J e·e over pairs of unit vectors, so a positive J favours parallel spins.", "The response is on a k-mesh of 432 points, with 122 empty bands and a smearing of 0.1 eV.", "The Curie–Weiss temperature is much rougher than an ordering temperature, and can have the wrong sign where couplings compete.", "The remaining notes are on the crystal's structure and ground state.", "Nearly all the compounds of Cm from which the hull is built are copies of like elements' compounds, so a missing competing phase is likelier than usual.", "Without a U, r²SCAN can turn an insulating oxide or halide with moments into a metal.", "r²SCAN can choose the wrong magnetic order in a metal."], "caution": "Some of these results are doubtful; see the notes after them.", "values": {"curie_temperature_K": null}, "structure": {"cell": {"a": 9.642}, "sites": [["Cm", "4a", 0, 0, 0], ["Re", "8c", 0.25, 0.25, 0.25], ["O", "32f", 0.1455, 0.1455, 0.1455]], "relaxed_in": "r²SCAN", "starting_structure": "a guess, made by putting other elements into another crystal's structure, with its cell estimated from like compounds, by learned potentials and a fit to DFT's volumes"}, "ground_state": {"method": "r²SCAN", "program": "dft", "energy_above_hull_meV_per_atom": 46, "magnetic_order": "ferromagnetic", "kind_of_order_is_decided_in_this_method": false}, "notes_on_the_results": {"notes": ["Because of the f moments of Cm, none of the figures below is given as a value.", "An oxide or a halide without a gap is often a false metal, whose couplings can be far from the real crystal's.", "In this calculation it is a metal. Its spins are Cm 6.51 μB, with what they induce around them. Spin–orbit coupling is left out, and the functional describes the f moments of Cm badly, so what follows may be far from the truth.", "The chief couplings in meV, each with the first atom's number of such neighbours: Cm–Cm +0.01 (12 at 6.82 Å), +0.31 (6 at 9.64 Å), +0.14 (24 at 11.81 Å).", "All of one atom's couplings add up to: Cm +2.14 meV. The model fades them out between 7 and 14 Å, and each sum is of the faded ones, though the chief couplings are given whole.", "In the model this order is stable against every small turn, so no spiral, canting or other order lies lower.", "In a classical Monte Carlo (UppASD) it orders at 7.4 K, against 8.3 K in mean field. The order's stiffness depends on distant couplings, which fade out of the model between 7 and 14 Å, so the Monte Carlo's figure is rough. The Curie–Weiss temperature is +8.3 K.", "Magnons, by UppASD's linear spin-wave theory without anisotropy: their band is 1.1 meV wide, and the stiffness D of ħω = Dq² is 12 meV Å². That is an exchange stiffness A of 0.14 pJ/m. But the long waves depend too much on distant couplings for that to be given as a value. The higher magnons would be broadened by the electrons' spin flips.", "The remaining notes are on the crystal's structure and ground state.", "The magnetic order is undecided, since the lowest states are too close to rank with confidence.", "The ground state's Fermi level lies about 0.5 eV above a gap of about 2.7 eV, with 1 electron between them for every 11 atoms."]}, "run_times": {"this_property": ["r²SCAN single point (11 atoms, 4×4×4 k-mesh, spin-polarised, light settings): 20 s on 4 vCPUs (Intel Xeon).", "r²SCAN single point with exchange couplings (11 atoms, 432 k-points, spin-polarised): 7.1 min on 16 vCPUs (Intel Xeon).", "UppASD, classical Heisenberg Monte Carlo temperature scan with the model's ground state and spin waves (1 spin and 27 couplings per cell, supercells of some thousands of spins): 17 s on 16 vCPUs (Intel Xeon).", "Together these used 2.0 vCPU-hours."]}}